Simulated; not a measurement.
{"series": "Local modes of Ga_Si–Mg_Si in 4H-SiC, by charge", "what_changes": "the charge", "about": "These values are gathered from the members' own records, and the series may have further members that aren't given here. A pair of members is compared in the methods that have both. The methods disagree on it if two put it in opposite orders, each by more than any stated margin, and it's otherwise too close to tell if one is within that margin. Signs are counted likewise. A percentage is null where the mean size is within the margin. Agreement between methods doesn't show that they're right.", "quantities": [{"quantity": "the harmonic wavenumber of the highest local vibrational mode of the defect's light atoms and their neighbours, in cm⁻¹", "methods_and_checks": ["Plane-wave PAW DFT in VASP, by finite displacements, in cells of 64 to 224 sites. Each method relaxes the defect itself, on one fixed lattice. A mode counts as local only outside the host's phonon bands, so a defect with none may still vibrate faster than one whose mode lies in a gap between them. Another method's value is for the mode that is highest in r²SCAN, though it may not be that method's own highest. It's r²SCAN's value times their ratio, which may be from a smaller cell or fewer k-points. A small v is a vacancy. For modes of heavier atoms, r²SCAN passed a check against 45 measured lines in semiconductors, with none in an oxide. It found no mode for one. Its harmonic values of the rest were 2.0% off on average and 9% at worst, and its changes between defects in one host were 8% off, with the right sign in 269 of the 270 that were over 3%. HSE06 was about 2% off, and PBEsol and RPBE 3 to 4% too low."], "members": [{"member": "-1", "note": "In r²SCAN it lies in the gap between the host's phonon bands, from 627 to 740 cm⁻¹. It's mostly a motion of the atoms about the light ones. Its spin is undecided.", "r²SCAN": 705.0, "HSE06": 710.0, "PBEsol": 680.0, "RPBE": 688.0}, {"member": "0", "note": "In r²SCAN it lies in the gap between the host's phonon bands, from 627 to 740 cm⁻¹. It's mostly a motion of the atoms about the light ones.", "r²SCAN": 665.0, "HSE06": 655.0, "PBEsol": 654.0, "RPBE": 661.0}], "agreement": {"margin": 10.0, "all methods": {"on_each_member's_sign": {"agree": 2, "disagree": 0}, "on_each_pair's_order": {"agree": 1, "disagree": 0}}, "HSE06 against r²SCAN": {"on_each_member's_sign": {"agree": 2, "disagree": 0}, "on_each_pair's_order": {"agree": 1, "disagree": 0}, "mean_difference": -2.5, "mean_absolute_difference_as_percent_of_the_mean_size": 1.1, "mean_absolute_difference_in_changes_between_members_as_percent_of_their_mean_size": 37.5}, "PBEsol against r²SCAN": {"on_each_member's_sign": {"agree": 2, "disagree": 0}, "on_each_pair's_order": {"agree": 1, "disagree": 0}, "mean_difference": -18.0, "mean_absolute_difference_as_percent_of_the_mean_size": 2.6, "mean_absolute_difference_in_changes_between_members_as_percent_of_their_mean_size": 35.0}, "RPBE against r²SCAN": {"on_each_member's_sign": {"agree": 2, "disagree": 0}, "on_each_pair's_order": {"agree": 1, "disagree": 0}, "mean_difference": -10.5, "mean_absolute_difference_as_percent_of_the_mean_size": 1.5, "mean_absolute_difference_in_changes_between_members_as_percent_of_their_mean_size": 32.5}}}]}